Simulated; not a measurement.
{"formula": "La2ZnGa10", "space_group": "I4/mmm", "property": "Bader charges", "method": {"name": "r²SCAN, with Bader's analysis of the density", "program": "our DFT code", "known_error": "In our tests on over 100 crystals, our DFT code's and VASP's mean charges of an element differed by 0.01 e in the median, and by about 0.3 e at most, in perchlorates, where our DFT code's match a calculation with all the electrons."}, "notes": ["Sites are numbered by element in the order of the structure's list, and are given only where an element's atoms differ by 0.05 e or more.", "A Bader charge is not an oxidation state: in a salt it's usually smaller, and in an alloy it also counts how the atoms share the space.", "Our own script averages the atoms' charges, and gives any maximum of the density on a bond between two like atoms of a non-metal or metalloid to those atoms.", "Electrons between the atoms, as in an electride, count as an atom's unless the density has a maximum there."], "structure": {"cell": {"a": 4.527, "c": 25.134}, "sites": [["La", "4e", 0, 0, 0.1469], ["Zn", "2a", 0, 0, 0], ["Ga", "4d", 0, 0.5, 0.25], ["Ga", "4e", 0, 0, 0.3011], ["Ga", "4e", 0, 0, 0.3986], ["Ga", "8g", 0, 0.5, 0.0515]], "relaxed_in": "r²SCAN", "starting_structure": "a guess, made by putting other elements into another crystal's structure, and relaxing or resizing it with learned potentials"}, "values": {"mean_charges_e": {"La": 1.49, "Zn": -0.14, "Ga": -0.28}, "charges_of_unlike_sites_e": {"Ga1": -0.31, "Ga2": -0.42, "Ga3": -0.38, "Ga4": -0.16}, "mean_basin_volumes_Å3": {"La": 23.4, "Zn": 15.3, "Ga": 19.5}}, "ground_state": {"method": "r²SCAN", "program": "our DFT code", "energy_above_hull_meV_per_atom": 8, "magnetic_order": "none"}, "run_times": {"this_property": ["Our DFT code, r²SCAN single point with Bader charges (13 atoms, 400 k-points): 43 s on 4 vCPUs (AMD EPYC)."]}}